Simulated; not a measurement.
{"material": "amorphous Sr₅₀Si₃₀Al₂₀ oxide", "family": "silicate, aluminate and oxynitride glasses", "design": {"Al": 20, "Mg": 0, "Sr": 50, "La": 0, "Y": 0, "Sc": 0, "Ta": 0, "Ti": 0, "nitrogen": 0}, "nominal_atomic_percent": {"Sr": 20.83, "Si": 12.5, "Al": 8.33, "O": 58.33}, "method": "One small cell of this glass, which a learned potential quenched from the melt. r²SCAN in the DFT code relaxed the atoms without spin, in a cell whose volume the potential had set, and HSE06 was run on the result. A gap lies between a cell's highest filled and lowest empty levels at Γ, so tail and defect states count. The formation energy is from the elements' crystals and O₂ and N₂ molecules, with no correction. The quench is many orders of magnitude faster than any real melt's, and the glass has no hydrogen or pores, so a deposited film may be denser or lighter. This composition may crystallise or unmix when it is really melted.", "check_against_measurements": "None of these values has been checked against measurements.", "atoms_in_the_cell": {"Al": 6, "O": 45, "Si": 10, "Sr": 16}, "shows_crystalline_order": false, "formation_energy_ev_per_atom": -3.174, "r2scan_gap_ev": 4.044, "hse06_gap_ev": 5.089, "relaxation": {"converged": true, "steps": 6, "energy_change_ev": -0.081, "largest_force_left_ev_per_angstrom": 0.037}, "structure_from_the_learned_potential": {"cubic_cell_side_angstrom": 10.552, "positions_angstrom": {"Al": [[2.138, 4.856, 0.823], [7.323, 7.944, 9.534], [0.89, 7.642, 0.665], [6.493, 0.035, 0.043], [5.985, 8.192, 2.071], [6.279, 7.912, 6.645]], "O": [[4.983, 0.424, 9.717], [7.131, 6.671, 5.727], [3.173, 4.872, 10.0], [3.702, 10.15, 4.997], [9.697, 1.551, 8.536], [1.754, 7.988, 2.168], [9.891, 4.139, 8.615], [6.868, 9.538, 6.264], [1.343, 10.287, 7.06], [5.61, 3.14, 4.875], [6.851, 3.704, 9.932], [2.915, 1.138, 2.447], [4.986, 1.781, 7.136], [5.102, 4.384, 7.308], [9.322, 10.055, 6.344], [4.557, 8.058, 6.275], [0.322, 1.74, 2.878], [7.968, 0.499, 4.252], [1.012, 0.69, 0.586], [0.691, 5.865, 0.583], [5.536, 8.789, 3.815], [3.302, 7.442, 4.13], [3.172, 3.211, 5.816], [1.787, 8.25, 9.83], [6.786, 7.594, 0.596], [1.658, 3.194, 1.111], [8.695, 3.012, 6.554], [6.788, 6.724, 3.031], [0.885, 2.826, 6.88], [4.308, 7.704, 1.655], [7.567, 1.422, 0.484], [5.943, 9.924, 1.557], [7.54, 9.719, 9.435], [0.932, 4.22, 4.707], [0.624, 9.487, 4.589], [1.962, 5.406, 6.83], [6.153, 7.403, 8.291], [9.915, 8.408, 0.873], [8.225, 3.691, 1.701], [8.667, 6.873, 9.184], [8.425, 8.463, 4.301], [5.621, 2.9, 1.626], [2.914, 5.555, 2.315], [9.072, 5.91, 3.945], [0.219, 7.872, 6.691]], "Si": [[0.316, 9.394, 6.18], [1.55, 1.697, 1.778], [3.088, 7.16, 2.516], [4.256, 8.668, 4.766], [1.741, 4.016, 6.07], [7.846, 6.891, 4.27], [7.035, 2.964, 0.83], [9.94, 2.864, 7.6], [4.795, 3.158, 6.277], [8.119, 9.802, 5.236]], "Sr": [[5.522, 0.905, 3.464], [1.857, 1.12, 4.807], [5.203, 4.709, 3.132], [9.825, 10.043, 2.592], [0.773, 6.708, 4.641], [9.213, 3.314, 4.105], [3.765, 10.262, 7.51], [3.843, 6.292, 8.209], [3.318, 9.871, 0.708], [9.919, 2.737, 0.102], [0.38, 6.301, 8.537], [8.665, 6.178, 1.139], [4.54, 2.946, 9.575], [7.525, 5.037, 7.912], [10.335, 9.834, 9.241], [7.376, 1.045, 7.692]]}}, "structure_relaxed_by_dft": {"cubic_cell_side_angstrom": 10.552, "positions_angstrom": {"Al": [[2.153, 4.862, 0.837], [7.332, 7.923, 9.551], [0.906, 7.646, 0.661], [6.508, 0.009, 0.046], [5.997, 8.177, 2.091], [6.258, 7.921, 6.68]], "O": [[5.016, 0.412, 9.694], [7.125, 6.688, 5.765], [3.224, 4.897, 10.045], [3.71, 10.165, 4.999], [9.691, 1.571, 8.541], [1.788, 7.978, 2.15], [9.883, 4.159, 8.583], [6.862, 9.534, 6.293], [1.346, 10.306, 7.04], [5.554, 3.196, 4.825], [6.904, 3.504, 9.806], [2.915, 1.134, 2.431], [4.992, 1.813, 7.098], [5.071, 4.404, 7.291], [9.32, 10.091, 6.34], [4.54, 8.082, 6.289], [0.317, 1.733, 2.872], [7.923, 0.493, 4.261], [1.022, 0.698, 0.574], [0.7, 5.865, 0.581], [5.546, 8.799, 3.82], [3.301, 7.461, 4.144], [3.143, 3.209, 5.808], [1.781, 8.249, 9.817], [6.817, 7.578, 0.622], [1.66, 3.194, 1.112], [8.702, 3.003, 6.537], [6.827, 6.724, 3.049], [0.867, 2.821, 6.877], [4.337, 7.65, 1.678], [7.612, 1.359, 0.543], [5.924, 9.906, 1.552], [7.581, 9.691, 9.462], [0.925, 4.211, 4.693], [0.608, 9.499, 4.576], [1.924, 5.397, 6.843], [6.115, 7.429, 8.33], [9.933, 8.413, 0.874], [8.17, 3.718, 1.648], [8.638, 6.82, 9.204], [8.426, 8.467, 4.332], [5.604, 2.868, 1.514], [2.91, 5.538, 2.356], [9.079, 5.905, 4.031], [0.212, 7.907, 6.71]], "Si": [[0.309, 9.418, 6.166], [1.546, 1.696, 1.776], [3.103, 7.141, 2.539], [4.266, 8.676, 4.771], [1.717, 4.007, 6.07], [7.85, 6.899, 4.316], [7.045, 2.902, 0.773], [9.929, 2.871, 7.595], [4.77, 3.19, 6.244], [8.102, 9.81, 5.258]], "Sr": [[5.505, 0.904, 3.456], [1.85, 1.118, 4.794], [5.251, 4.705, 3.007], [9.771, 10.058, 2.58], [0.799, 6.707, 4.691], [9.253, 3.323, 4.092], [3.774, 10.304, 7.504], [3.816, 6.292, 8.233], [3.346, 9.844, 0.726], [9.935, 2.795, 0.068], [0.346, 6.329, 8.536], [8.69, 6.212, 1.176], [4.521, 2.937, 9.545], [7.514, 5.016, 7.899], [10.352, 9.87, 9.282], [7.371, 1.075, 7.739]]}}, "run_times": ["a learned potential's quench at 7 K/ps in LAMMPS, 4 melts to a run, 4 runs (396 to 403 atoms): 2,318 to 2,342 s each on 4 vCPUs (Intel Xeon).", "a learned potential's quench of 6 small cells in LAMMPS (79 atoms): 168 s on 4 vCPUs (AMD EPYC).", "r²SCAN relaxation, 6 runs (77 to 84 atoms): 19 to 51 s each on 16 vCPUs (AMD EPYC, Intel Xeon).", "r²SCAN single point, 6 runs (77 to 84 atoms): 5 to 19 s each on 16 vCPUs (AMD EPYC, Intel Xeon).", "HSE06 single point, 6 runs (77 to 84 atoms): 14 to 30 s each on 16 vCPUs (AMD EPYC, Intel Xeon)."]}